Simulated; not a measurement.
{"material": "I4₁/a BaMoO₄(001) on I4/mmm Sr₂ZnN₂(001)", "family": "junctions of semiconductors and insulators", "design": {"substrate": "Sr2ZnN2", "film": "BaMoO4", "fit": 1}, "method": "One abrupt interface between two stoichiometric slabs in vacuum, at 0 K, with the film strained to the substrate. Indices are on the axes of each space group's standard setting. Each crystal was relaxed beforehand in r²SCAN+rVV10 in VASP. The learned potential PET-MAD ranked its faces and endings, and with D3 chose the arrangement, and but for magnetic metals and some other magnets set the film's thinning and inner displacements and each slab's far face, which DFT holds as they are. r²SCAN+rVV10 in our DFT code (PAW, 480 eV, dipole correction) relaxed up to 6 Å on each side of the interface, and the same atoms of each slab alone, for up to three pairs of endings. The values are those of the pair with the highest work of separation less the cost of its two cuts, which is the potential's less what the bare slabs gain in DFT. Band edges are those of the unstrained bulk crystals in HSE06, plus any spin–orbit shift from r²SCAN in VASP, lined up by the atoms' potentials in each slab's middle, and followed to the interface along any field there.", "check_against_measurements": {"summary": "The valence offsets were compared with published measurements on 103 pairs, whatever face was measured, and the conduction offsets on 40, many of them derived from measured gaps. They were 0.91 and 0.93 eV off (root mean square). Half of the valence offsets were within 0.38 eV, but 19 missed by over 1 eV, and the worst by 3.9 eV. Sorted afterwards, those with a face that is said to be made neutral by a partly filled plane, or with a warning of a field, did no better than predicting no change, and those with a gap of over 6 eV were about 1.2 eV off. The work and the dipole are unchecked. About a fifth of the library was added after this comparison: most of its magnets, ordered alloys and semimetals, every crystal of over 24 atoms, and those with Pr, Nd or a noble gas.", "properties": {"valence offset": {"bar": "missed, with a mean error in a change of 0.92 eV, against a bar of 0.35 and 1.76 for predicting no change", "least_change_taken_as_resolved": "0.95 eV"}, "conduction offset": {"bar": "missed, with a mean error in a change of 0.70 eV, against a bar of 0.35 and 1.42 for predicting no change", "least_change_taken_as_resolved": "0.95 eV"}}}, "known_limit": "Our DFT code often warns that a k-mesh, which is shifted off Γ, lacks the crystal's symmetry. For 107 bulk crystals with that warning, the HSE06 gaps were within 0.1 eV of VASP's. Its effect on the slabs is untested.", "warnings": ["Nothing tests how far the two crystals would react in time, or whether this interface could be grown. Other faces, endings or oxygen contents can give very different values."], "caution": "Some of these results are doubtful; see the notes after them.", "substrate": {"formula": "Sr2ZnN2", "space_group": "I4/mmm", "lattice_lengths_A": [3.841, 3.841, 12.784], "face": "(001)", "cells_in_the_ending": 1, "outer_planes_before_relaxing": "SrN, Zn at 2.0 Å", "on_the_relaxed_bare_face": "each element's outermost atom lies at a depth of 0.0 Å for Sr, 0.2 Å for N and 2.1 Å for Zn", "hse06_gap_eV": 1.62, "r2scan_rvv10_gap_without_spin_orbit_coupling_eV": 1.08, "spin_orbit_coupling_included": true, "bare_ionisation_energy_eV": 2.22, "bare_electron_affinity_eV": 0.59}, "film": {"formula": "BaMoO4", "space_group": "I4_1/a", "lattice_lengths_A": [5.588, 5.588, 12.626], "face": "(001)", "cells_in_the_ending": 1, "outer_planes_before_relaxing": "O₂, BaMo at 1.0 Å, O₂ at 2.0 Å", "on_the_relaxed_bare_face": "each element's outermost atom lies at a depth of 0.0 Å for O, 0.9 Å for Ba and 1.0 Å for Mo", "note": "The lattice lengths are the unstrained crystal's, and the bare levels the strained film's.", "hse06_gap_eV": 5.52, "r2scan_rvv10_gap_without_spin_orbit_coupling_eV": 4.45, "spin_orbit_coupling_included": true, "bare_ionisation_energy_eV": 8.03, "bare_electron_affinity_eV": 2.51}, "fit": "1 cell of BaMoO₄(001) on 2 of Sr₂ZnN₂(001), with [010] along [1-10], in 29.5 Å² and 76 atoms; the film is strained by −2.8% and −2.8% in the plane and +2.5% along its normal", "values": {"valence_offset_eV": -4.27, "conduction_offset_eV": -0.36, "work_of_separation_J_per_m2": 0.85, "shortest_distance_across_A": 2.49, "interface_dipole_eV": 1.55, "alignment": "staggered (type II), with the lower conduction edge in BaMoO₄ and the higher valence edge in Sr₂ZnN₂"}, "standard_errors": {}, "definitions": {"valence_offset_eV": "The film's valence edge less the substrate's.", "conduction_offset_eV": "The film's conduction edge less the substrate's.", "work_of_separation_J_per_m2": "The energy to part the interface into two relaxed slabs, with the film still strained.", "shortest_distance_across_A": "The shortest distance between an atom of the substrate and one of the film.", "interface_dipole_eV": "How far joining raises the film's levels against the substrate's, from where a common vacuum level puts them."}, "search": ["the learned potential PET-MAD, with D3's dispersion, relaxed 32 placings, and has a work of separation of 0.91 J/m² for this one", "Sr₂ZnN₂ ends, before relaxing and in one cell of its face, in SrN, Zn at 2.0 Å", "BaMoO₄ ends, before relaxing and in one cell of its face, in O₂, BaMo at 1.0 Å, O₂ at 2.0 Å"], "other_endings": [], "bonding": "shortest distance across 2.49 Å (O–Sr, the film's atom first); contacts within 1.17 times their covalent radii and 0.7 Å of both atoms' shortest: O–Sr 6.8 per nm² at 2.49–2.56 Å, Ba–N 3.4 per nm² at 2.94 Å", "structure": {"cell_A": [[3.841, 3.841, 0.0], [-3.841, 3.841, 0.0], [0.0, 0.0, 57.6]], "symbols": "Sr N Zn N Sr Sr N Zn N Sr Sr N Zn N Sr Sr N Zn N Sr Sr N Zn N Sr Sr N Zn N Sr Sr N Zn N Sr Sr N Zn N Sr O O Ba Mo O O O O Ba Mo O O O O Ba Mo O O O O Ba Mo O O O O Ba Mo O O O O Ba Mo O O", "substrate_atoms": 40, "positions_from_the_learned_potential_A": [[-3.84, 3.84, 7.0], [-1.92, 5.76, 7.29], [-1.92, 5.76, 9.11], [1.92, 1.92, 10.93], [3.84, 3.84, 11.11], [1.92, 1.92, 13.46], [-0.0, 7.68, 13.65], [3.84, 3.84, 15.48], [3.84, 3.84, 17.3], [1.92, 1.92, 17.5], [3.84, 3.84, 19.85], [1.92, 1.92, 20.04], [1.92, 1.92, 21.87], [1.92, 1.92, 23.7], [3.84, 3.84, 23.89], [1.92, 1.92, 26.26], [-3.84, 3.84, 26.52], [-3.81, 3.85, 28.35], [-3.8, 3.85, 30.18], [1.94, 1.97, 30.35], [0.01, 3.84, 7.0], [-1.92, 1.92, 7.29], [-1.92, 1.92, 9.11], [1.92, 5.76, 10.93], [-0.0, 3.84, 11.11], [1.92, 5.76, 13.46], [-0.0, 3.84, 13.65], [-0.0, 3.84, 15.48], [-0.0, 3.84, 17.3], [1.92, 5.76, 17.5], [-0.0, 3.84, 19.85], [1.92, 5.76, 20.04], [1.92, 5.76, 21.87], [1.92, 5.76, 23.7], [-0.0, 3.84, 23.89], [1.92, 5.76, 26.26], [-0.0, 3.84, 26.32], [-0.02, 3.82, 28.13], [-0.04, 3.8, 29.9], [1.9, 5.71, 30.33], [-0.35, 5.8, 50.6], [0.73, 2.75, 50.6], [-1.73, 2.36, 49.66], [2.11, 2.36, 49.59], [2.54, 3.8, 48.64], [-2.15, 4.75, 48.63], [-0.23, 2.89, 47.42], [0.62, 5.67, 47.42], [0.19, 0.44, 46.41], [0.19, 4.28, 46.41], [-1.2, 4.68, 45.4], [1.58, 3.87, 45.4], [-0.34, 1.95, 44.19], [0.72, 6.6, 44.19], [2.11, 2.35, 43.18], [-1.73, 2.35, 43.17], [-1.33, 3.75, 42.16], [1.71, 4.8, 42.16], [-0.21, 6.72, 40.95], [0.59, 1.83, 40.95], [0.19, 4.27, 39.94], [0.19, 0.43, 39.94], [2.64, 4.68, 38.93], [-2.26, 3.87, 38.93], [-0.34, 5.79, 37.72], [0.72, 2.76, 37.72], [-1.7, 2.33, 36.78], [2.1, 2.31, 36.71], [2.41, 3.71, 35.65], [-2.28, 4.76, 35.73], [-0.5, 2.82, 34.08], [0.39, 5.56, 34.85], [0.1, 0.28, 33.5], [0.02, 4.43, 33.55], [-1.33, 5.23, 32.71], [1.48, 4.42, 32.54]], "relaxed_positions_A": [[-3.84, 3.84, 7.0], [-1.92, 5.76, 7.29], [-1.92, 5.76, 9.11], [1.92, 1.92, 10.93], [3.84, 3.84, 11.11], [1.92, 1.92, 13.46], [0.0, 7.68, 13.65], [3.84, 3.84, 15.48], [3.84, 3.84, 17.3], [1.92, 1.92, 17.5], [3.84, 3.84, 19.85], [1.92, 1.92, 20.04], [1.92, 1.92, 21.87], [1.92, 1.92, 23.7], [3.84, 3.84, 23.89], [1.93, 1.92, 26.25], [-3.84, 3.84, 26.61], [-3.8, 3.86, 28.44], [-3.79, 3.86, 30.31], [1.95, 1.95, 30.3], [0.01, 3.84, 7.0], [-1.92, 1.92, 7.29], [-1.92, 1.92, 9.11], [1.92, 5.76, 10.93], [-0.0, 3.84, 11.11], [1.92, 5.76, 13.46], [0.0, 3.84, 13.65], [0.0, 3.84, 15.48], [0.0, 3.84, 17.3], [1.92, 5.76, 17.5], [0.0, 3.84, 19.85], [1.92, 5.76, 20.04], [1.92, 5.76, 21.87], [1.92, 5.76, 23.7], [0.0, 3.84, 23.89], [1.92, 5.76, 26.25], [0.0, 3.84, 26.32], [-0.02, 3.81, 28.14], [-0.02, 3.8, 29.92], [1.9, 5.71, 30.3], [-0.31, 5.82, 50.47], [0.77, 2.77, 50.47], [-1.69, 2.37, 49.53], [2.16, 2.37, 49.46], [2.58, 3.82, 48.51], [-2.11, 4.77, 48.5], [-0.19, 2.9, 47.29], [0.66, 5.68, 47.29], [0.24, 0.45, 46.28], [0.24, 4.29, 46.28], [-1.16, 4.7, 45.27], [1.63, 3.89, 45.27], [-0.29, 1.97, 44.06], [0.76, 6.62, 44.06], [2.16, 2.37, 43.05], [-1.68, 2.37, 43.04], [-1.28, 3.77, 42.03], [1.75, 4.81, 42.03], [-0.17, 6.74, 40.82], [0.64, 1.84, 40.82], [0.24, 4.29, 39.81], [0.24, 0.45, 39.81], [2.69, 4.7, 38.8], [-2.21, 3.89, 38.8], [-0.29, 5.81, 37.59], [0.76, 2.77, 37.58], [-1.65, 2.31, 36.6], [2.13, 2.31, 36.56], [2.4, 3.69, 35.49], [-2.31, 4.75, 35.64], [-0.52, 2.81, 33.97], [0.29, 5.53, 34.86], [0.09, 0.25, 33.24], [-0.02, 4.45, 33.51], [-1.35, 5.28, 32.68], [1.44, 4.54, 32.53]], "largest_force_eV_per_A": 0.02}, "notes_on_the_results": {"warnings": ["Alone, the slab of Sr₂ZnN₂ has states deep in its gap, as a face that isn't fully reconstructed does. Its bare levels, the dipole and the work may therefore be far from a real surface's, and so may the line-up where the crystals hardly bond.", "In the slab of BaMoO₄, the elements' potentials have shifted from the bulk's by amounts that differ by 0.29 eV, and their mean places its edges."]}, "run_times": ["structure search with the learned potential PET-MAD and D3 (76 atoms): 186 s on 16 vCPUs (AMD EPYC).", "r²SCAN+rVV10 potentials and edges of a bulk crystal in our DFT code, 2 runs (5 to 12 atoms): 4 to 6 s each on 16 vCPUs (AMD EPYC).", "HSE06 band edges of a bulk crystal in our DFT code, 2 runs (5 to 12 atoms): 6 to 9 s each on 16 vCPUs (AMD EPYC).", "r²SCAN+rVV10 relaxation of a slab in our DFT code, 3 runs (36 to 76 atoms): 30 to 567 s each on 16 vCPUs (AMD EPYC, Intel Xeon).", "r²SCAN+rVV10 single point of a slab in our DFT code, 3 runs (36 to 76 atoms): 16 to 60 s each on 16 vCPUs (AMD EPYC)."]}